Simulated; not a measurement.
{"formula": "YRhP", "space_group": "I4_1md", "property": "orbital make-up of the electronic states", "method": {"name": "r²SCAN, with Löwdin's projections of the states", "program": "our DFT code", "known_error": "In our tests on 61 crystals, our DFT code and VASP agreed within 0.05 eV on a centre and 1 point on a share nine times in ten, but another choice of orbitals often changes a share by 10 to 60% of itself, and typically moves a centre by 0.1 eV, or by 0.3 for an early metal's d and 0.7 for a metal's p."}, "notes": ["Our DFT code projects the states on free atoms' orbitals, made orthogonal by Löwdin's method, and our own script averages over energy, so counts and shares are approximate.", "A shell's centre is the mean energy of the middle 80% of its filled states, over all its element's atoms, and its marks are the means around their 10% and 90% points. Its count includes its share of the bonds, so a formally empty shell has one too.", "Energies are from the Fermi level, and states are counted down to −12 eV, or −17 for Y 4d and P 3p. A shell may have gaps between its marks, so its centre is a mean and needn't be a level. Weight in a distant band can pull a mark far out, and the centre too.", "Densities of states are of both spins, and are converged to about 5%, except beside narrow peaks and in dips. Those at the Fermi level are averaged over about 0.1 eV, so beside a steep edge they take in its tail.", "The rest of the states lies in shells that aren't named, such as most elements' outer s, or in no orbital, as between the atoms. Most metals' empty p shells aren't projected on, so their neighbours' counts and shares take in part of that weight.", "The d shell of Y is wide enough to take in part of the neighbours' states, so its weight in the filled states and at the Fermi level can be too high."], "structure": {"cell": {"a": 3.947, "c": 14.224}, "sites": [["Y", "4a", 0, 0, 0], ["Rh", "4a", 0, 0, 0.4137], ["P", "4a", 0, 0, 0.578]], "relaxed_in": "r²SCAN", "starting_structure": "a guess, made by putting other elements into another crystal's structure, and relaxing or resizing it with learned potentials"}, "values": {"filled_shells": {"Y 4d": {"electrons_per_atom": 2.0, "centre_eV": -2.84, "lower_mark_eV": null, "upper_mark_eV": -0.5}, "Rh 4d": {"electrons_per_atom": 8.4, "centre_eV": -2.86, "lower_mark_eV": -5.2, "upper_mark_eV": -1.0}, "P 3p": {"electrons_per_atom": 3.7, "centre_eV": -3.99, "lower_mark_eV": -5.7, "upper_mark_eV": -0.9}}, "states_at_the_fermi_level_per_eV_per_atom": 0.44, "mean_states_per_eV_per_atom_in_ranges_from_the_fermi_level": {"−1.5 to 0 eV": 0.66, "−0.3 to 0 eV": 0.51, "0 to 0.3 eV": 0.43, "0 to 1.5 eV": 0.47}, "shares_at_the_fermi_level_percent": {"Y 4d": 35, "Rh 4d": 32, "P 3p": 22, "the rest": 11}, "states_at_the_fermi_level_per_eV_per_atom_of_its_element": {"Y 4d": 0.46, "Rh 4d": 0.43, "P 3p": 0.3}}, "ground_state": {"method": "r²SCAN", "program": "our DFT code", "energy_above_hull_meV_per_atom": 9, "magnetic_order": "none"}, "notes_on_the_results": {"notes": ["Part of Y 4d lies far down, among the s bands, which pull its lower mark down to −8.1 eV, so that isn't given as a value.", "Within 1.5 eV of the Fermi level the density of states, per eV and atom and averaged over about 0.1 eV, is highest (0.91) at −1.30 eV. Within 1.5 eV of the Fermi level it is lowest (0.37) at +1.00 eV."]}, "run_times": {"this_property": ["Our DFT code, r²SCAN single point with density of states (6 atoms, 9×9×9 k-mesh, 17×17×17 k-mesh for the density of states): 21 s on 16 vCPUs (AMD EPYC)."]}}